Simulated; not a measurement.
{"material": "C2/c Nb₂O₅(100) on F-43m ZnS(110)", "family": "junctions of semiconductors and insulators", "design": {"substrate": "ZnS", "film": "Nb2O5", "fit": 1}, "method": "One abrupt interface between two stoichiometric slabs in vacuum, at 0 K, with the film strained to the substrate. Indices are on the axes of each space group's standard setting. Each crystal was relaxed beforehand in r²SCAN+rVV10 in VASP. The learned potential PET-MAD ranked its faces and endings, and with D3 chose the arrangement, and but for magnetic metals and some other magnets set the film's thinning and inner displacements and each slab's far face, which DFT holds as they are. r²SCAN+rVV10 in our DFT code (PAW, 480 eV, dipole correction) relaxed up to 6 Å on each side of the interface, and the same atoms of each slab alone, for up to three pairs of endings. The values are those of the pair with the highest work of separation less the cost of its two cuts, which is the potential's less what the bare slabs gain in DFT. Band edges are those of the unstrained bulk crystals in HSE06, plus any spin–orbit shift from r²SCAN in VASP, lined up by the atoms' potentials in each slab's middle, and followed to the interface along any field there.", "check_against_measurements": {"summary": "The valence offsets were compared with published measurements on 103 pairs, whatever face was measured, and the conduction offsets on 40, many of them derived from measured gaps. They were 0.91 and 0.93 eV off (root mean square). Half of the valence offsets were within 0.38 eV, but 19 missed by over 1 eV, and the worst by 3.9 eV. Sorted afterwards, those with a face that is said to be made neutral by a partly filled plane, or with a warning of a field, did no better than predicting no change, and those with a gap of over 6 eV were about 1.2 eV off. The work and the dipole are unchecked. About a fifth of the library was added after this comparison: most of its magnets, ordered alloys and semimetals, every crystal of over 24 atoms, and those with Pr, Nd or a noble gas.", "properties": {"valence offset": {"bar": "missed, with a mean error in a change of 0.92 eV, against a bar of 0.35 and 1.76 for predicting no change", "least_change_taken_as_resolved": "0.95 eV"}, "conduction offset": {"bar": "missed, with a mean error in a change of 0.70 eV, against a bar of 0.35 and 1.42 for predicting no change", "least_change_taken_as_resolved": "0.95 eV"}}}, "known_limit": "Our DFT code often warns that a k-mesh, which is shifted off Γ, lacks the crystal's symmetry. For 107 bulk crystals with that warning, the HSE06 gaps were within 0.1 eV of VASP's. Its effect on the slabs is untested.", "warnings": ["Nothing tests how far the two crystals would react in time, or whether this interface could be grown. Other faces, endings or oxygen contents can give very different values."], "caution": "Some of these results are doubtful; see the notes after them.", "substrate": {"formula": "ZnS", "space_group": "F-43m", "lattice_lengths_A": [5.37, 5.37, 5.37], "face": "(110)", "cells_in_the_ending": 1, "outer_planes_before_relaxing": "ZnS, ZnS at 1.9 Å", "on_the_relaxed_bare_face": "each element's outermost atom lies at a depth of 0.0 Å for S and 0.6 Å for Zn", "hse06_gap_eV": 3.4, "r2scan_rvv10_gap_without_spin_orbit_coupling_eV": 2.7, "spin_orbit_coupling_included": true, "bare_ionisation_energy_eV": 6.79, "bare_electron_affinity_eV": 3.39}, "film": {"formula": "Nb2O5", "space_group": "C2/c", "lattice_lengths_A": [12.77, 4.868, 5.545], "face": "(100)", "cells_in_the_ending": 1, "outer_planes_before_relaxing": "O₂, Nb₂ at 0.8 Å, O₂ at 1.2 Å, O₂ at 2.5 Å", "on_the_relaxed_bare_face": "each element's outermost atom lies at a depth of 0.0 Å for O and 0.9 Å for Nb", "note": "The lattice lengths are the unstrained crystal's, and the bare levels the strained film's.", "hse06_gap_eV": 4.11, "r2scan_rvv10_gap_without_spin_orbit_coupling_eV": 3.09, "spin_orbit_coupling_included": true, "bare_ionisation_energy_eV": 8.8, "bare_electron_affinity_eV": 4.69}, "fit": "3 cells of Nb₂O₅(100) on 4 of ZnS(110), with [001] along [001], in 81.6 Å² and 206 atoms; the film is strained by +4.0% and −3.1% in the plane and −0.2% along its normal", "values": {"valence_offset_eV": -2.45, "conduction_offset_eV": -1.75, "work_of_separation_J_per_m2": 0.42, "shortest_distance_across_A": 2.04, "interface_dipole_eV": -0.45, "alignment": "staggered (type II), with the lower conduction edge in Nb₂O₅ and the higher valence edge in ZnS"}, "standard_errors": {}, "definitions": {"valence_offset_eV": "The film's valence edge less the substrate's.", "conduction_offset_eV": "The film's conduction edge less the substrate's.", "work_of_separation_J_per_m2": "The energy to part the interface into two relaxed slabs, with the film still strained.", "shortest_distance_across_A": "The shortest distance between an atom of the substrate and one of the film.", "interface_dipole_eV": "How far joining raises the film's levels against the substrate's, from where a common vacuum level puts them."}, "search": ["the learned potential PET-MAD, with D3's dispersion, relaxed 32 placings, and has a work of separation of 0.41 J/m² for this one", "ZnS ends, before relaxing and in one cell of its face, in ZnS, ZnS at 1.9 Å", "Nb₂O₅ ends, before relaxing and in one cell of its face, in O₂, Nb₂ at 0.8 Å, O₂ at 1.2 Å, O₂ at 2.5 Å"], "other_endings": [], "bonding": "shortest distance across 2.04 Å (O–Zn, the film's atom first); contacts within 1.17 times their covalent radii and 0.7 Å of both atoms' shortest: O–Zn 2.5 per nm² at 2.04–2.09 Å, Nb–S 2.5 per nm² at 2.67–2.78 Å", "structure": {"cell_A": [[0.0, 5.37, 0.0], [-15.19, 0.0, 0.0], [0.0, 0.0, 50.4]], "symbols": "Zn S Zn S Zn S Zn S Zn S Zn S Zn S Zn S Zn S Zn S Zn S Zn S Zn S Zn S Zn S Zn S Zn S Zn S Zn S Zn S Zn S Zn S Zn S Zn S Zn S Zn S Zn S Zn S Zn S Zn S Zn S Zn S Zn S Zn S Zn S Zn S Zn S Zn S Zn S Zn S O O Nb Nb O O O O O O Nb Nb O O O O Nb Nb O O O O O O Nb Nb O O O O Nb Nb O O O O O O Nb Nb O O O O Nb Nb O O O O O O Nb Nb O O O O Nb Nb O O O O O O Nb Nb O O O O Nb Nb O O O O O O Nb Nb O O O O Nb Nb O O O O O O Nb Nb O O O O Nb Nb O O O O O O Nb Nb O O O O Nb Nb O O O O O O Nb Nb O O", "substrate_atoms": 80, "positions_from_the_learned_potential_A": [[-9.5, 3.07, 7.38], [-7.6, 4.12, 6.81], [-11.39, 5.37, 8.75], [-9.49, 1.34, 8.85], [-9.49, 2.7, 10.76], [-11.39, 4.05, 10.71], [-7.6, 5.37, 12.63], [-9.49, 1.34, 12.63], [-9.49, 2.69, 14.53], [-7.6, 4.03, 14.53], [-11.39, 0.0, 16.43], [-9.49, 1.34, 16.43], [-9.49, 2.69, 18.33], [-11.39, 4.03, 18.33], [-11.37, 0.02, 20.23], [-9.46, 1.36, 20.22], [-9.48, 2.78, 22.08], [-11.39, 4.05, 22.1], [-11.42, 0.14, 23.92], [-9.61, 1.49, 23.95], [-5.7, 3.07, 7.38], [-3.8, 4.12, 6.81], [-7.59, 5.37, 8.75], [-5.7, 1.34, 8.85], [-5.7, 2.7, 10.76], [-7.59, 4.05, 10.71], [-3.8, 5.37, 12.63], [-5.7, 1.34, 12.63], [-5.7, 2.69, 14.53], [-3.8, 4.03, 14.53], [-7.6, 0.0, 16.43], [-5.7, 1.34, 16.43], [-5.7, 2.69, 18.33], [-7.6, 4.03, 18.33], [-7.56, 5.37, 20.29], [-5.69, 1.38, 20.29], [-5.71, 2.67, 22.31], [-7.58, 4.07, 22.22], [-7.73, 0.19, 24.06], [-5.71, 1.31, 24.19], [-1.9, 3.07, 7.38], [-0.0, 4.12, 6.81], [-3.8, 5.37, 8.75], [-1.9, 1.34, 8.85], [-1.9, 2.7, 10.76], [-3.8, 4.05, 10.71], [-0.0, 5.37, 12.63], [-1.9, 1.34, 12.63], [-1.9, 2.69, 14.53], [-0.0, 4.03, 14.53], [-3.8, 0.0, 16.43], [-1.9, 1.34, 16.43], [-1.9, 2.69, 18.33], [-3.8, 4.03, 18.33], [-3.83, 5.34, 20.29], [-1.94, 1.32, 20.2], [-1.93, 2.62, 22.16], [-3.8, 4.01, 22.22], [-3.71, 0.15, 23.99], [-1.77, 1.35, 24.04], [-13.29, 3.07, 7.38], [-11.39, 4.12, 6.81], [-15.19, 5.37, 8.75], [-13.29, 1.34, 8.85], [-13.29, 2.7, 10.76], [-15.19, 4.05, 10.71], [-11.39, 5.37, 12.63], [-13.29, 1.34, 12.63], [-13.29, 2.69, 14.53], [-11.39, 4.03, 14.53], [0.0, 0.0, 16.43], [-13.29, 1.34, 16.43], [-13.29, 2.69, 18.33], [0.0, 4.03, 18.33], [-0.03, 0.02, 20.18], [-13.29, 1.31, 20.13], [-13.22, 2.66, 22.02], [-0.0, 3.9, 21.95], [-15.17, 0.24, 23.38], [-13.31, 1.33, 23.8], [-13.87, 4.76, 43.59], [-3.47, 2.08, 43.59], [-14.9, 3.29, 42.85], [-2.45, 0.6, 42.85], [-0.94, 1.81, 42.98], [-1.21, 4.5, 42.98], [-2.96, 0.67, 41.04], [-14.38, 3.36, 41.04], [-1.4, 2.62, 39.68], [-0.75, 5.3, 39.68], [-2.37, 1.16, 39.29], [-14.98, 3.84, 39.29], [-3.24, 4.66, 38.52], [-14.11, 1.98, 38.52], [-1.45, 0.98, 37.4], [-0.71, 3.66, 37.4], [-2.32, 4.5, 36.62], [-15.03, 1.81, 36.62], [-3.29, 3.03, 36.24], [-14.06, 0.34, 36.24], [-0.48, 2.28, 34.88], [-1.67, 4.97, 34.89], [-14.06, 4.21, 33.53], [-3.29, 1.53, 33.53], [-15.03, 2.75, 33.15], [-2.32, 0.06, 33.15], [-0.71, 0.9, 32.37], [-1.45, 3.58, 32.37], [-14.11, 2.59, 31.25], [-3.24, 5.27, 31.25], [-14.99, 0.71, 30.52], [-2.38, 3.4, 30.52], [-0.75, 4.63, 30.06], [-1.42, 1.95, 30.09], [-3.06, 3.92, 28.79], [-14.38, 1.36, 28.8], [-1.32, 0.33, 27.07], [-0.85, 3.07, 26.94], [-2.48, 4.01, 27.03], [-15.02, 1.41, 27.06], [-3.35, 2.53, 26.3], [-13.91, 5.33, 26.42], [-3.74, 4.76, 43.59], [-8.53, 2.08, 43.59], [-4.78, 3.29, 42.85], [-7.52, 0.6, 42.85], [-6.01, 1.81, 42.98], [-6.27, 4.5, 42.98], [-8.03, 0.67, 41.04], [-4.26, 3.36, 41.04], [-6.47, 2.62, 39.68], [-5.82, 5.3, 39.68], [-7.43, 1.16, 39.29], [-4.85, 3.84, 39.29], [-8.3, 4.66, 38.52], [-3.99, 1.98, 38.52], [-6.52, 0.98, 37.4], [-5.77, 3.66, 37.4], [-7.38, 4.5, 36.62], [-4.9, 1.81, 36.62], [-8.35, 3.03, 36.24], [-3.94, 0.34, 36.24], [-5.55, 2.28, 34.88], [-6.74, 4.97, 34.89], [-3.93, 4.21, 33.53], [-8.35, 1.53, 33.53], [-4.9, 2.75, 33.15], [-7.38, 0.06, 33.15], [-5.77, 0.9, 32.37], [-6.52, 3.58, 32.37], [-3.99, 2.58, 31.24], [-8.29, 5.27, 31.22], [-4.85, 0.72, 30.44], [-7.43, 3.4, 30.52], [-5.82, 4.63, 30.07], [-6.45, 1.95, 30.06], [-8.14, 3.86, 28.81], [-4.19, 1.19, 28.7], [-6.24, 0.15, 27.2], [-5.84, 2.91, 26.96], [-7.42, 3.95, 27.08], [-4.8, 1.32, 26.9], [-8.31, 2.3, 26.48], [-3.74, 5.18, 26.04], [-8.8, 4.76, 43.59], [-13.6, 2.08, 43.59], [-9.84, 3.29, 42.85], [-12.58, 0.6, 42.85], [-11.07, 1.81, 42.98], [-11.33, 4.5, 42.98], [-13.09, 0.67, 41.04], [-9.32, 3.36, 41.04], [-11.53, 2.62, 39.68], [-10.88, 5.3, 39.68], [-12.49, 1.16, 39.29], [-9.91, 3.84, 39.29], [-13.36, 4.66, 38.52], [-9.05, 1.98, 38.52], [-11.58, 0.98, 37.4], [-10.83, 3.66, 37.4], [-12.45, 4.5, 36.62], [-9.96, 1.81, 36.62], [-13.41, 3.03, 36.24], [-9.0, 0.34, 36.24], [-10.61, 2.28, 34.88], [-11.8, 4.97, 34.89], [-8.99, 4.21, 33.53], [-13.42, 1.53, 33.53], [-9.97, 2.75, 33.15], [-12.44, 0.06, 33.15], [-10.83, 0.9, 32.37], [-11.58, 3.58, 32.37], [-9.05, 2.55, 31.21], [-13.37, 5.26, 31.24], [-9.9, 0.71, 30.38], [-12.47, 3.39, 30.5], [-10.85, 4.58, 30.19], [-11.52, 1.93, 30.06], [-12.91, 4.03, 28.73], [-9.53, 0.89, 28.51], [-11.22, 5.19, 26.02], [-11.03, 2.62, 26.9], [-12.58, 4.04, 26.88], [-9.84, 1.28, 26.64], [-13.59, 2.65, 26.29], [-8.44, 4.95, 25.88]], "relaxed_positions_A": [[-9.5, 3.07, 7.38], [-7.6, 4.12, 6.81], [-11.39, 5.37, 8.75], [-9.49, 1.34, 8.85], [-9.49, 2.7, 10.76], [-11.39, 4.05, 10.71], [-7.6, 5.37, 12.63], [-9.49, 1.34, 12.63], [-9.49, 2.69, 14.53], [-7.6, 4.03, 14.53], [-11.39, 0.0, 16.43], [-9.49, 1.34, 16.43], [-9.49, 2.69, 18.33], [-11.39, 4.03, 18.33], [-11.36, 0.02, 20.2], [-9.46, 1.36, 20.24], [-9.47, 2.79, 22.07], [-11.38, 4.05, 22.1], [-11.43, 0.16, 23.86], [-9.62, 1.51, 23.99], [-5.7, 3.07, 7.38], [-3.8, 4.12, 6.81], [-7.59, 5.37, 8.75], [-5.7, 1.34, 8.85], [-5.7, 2.7, 10.76], [-7.59, 4.05, 10.71], [-3.8, 5.37, 12.63], [-5.7, 1.34, 12.63], [-5.7, 2.69, 14.53], [-3.8, 4.03, 14.53], [-7.6, 0.0, 16.43], [-5.7, 1.34, 16.43], [-5.7, 2.69, 18.33], [-7.6, 4.03, 18.33], [-7.55, 5.36, 20.26], [-5.69, 1.38, 20.31], [-5.69, 2.68, 22.3], [-7.57, 4.08, 22.24], [-7.74, 0.19, 24.06], [-5.7, 1.32, 24.22], [-1.9, 3.07, 7.38], [-0.0, 4.12, 6.81], [-3.8, 5.37, 8.75], [-1.9, 1.34, 8.85], [-1.9, 2.7, 10.76], [-3.8, 4.05, 10.71], [0.0, 5.37, 12.63], [-1.9, 1.34, 12.63], [-1.9, 2.69, 14.53], [0.0, 4.03, 14.53], [-3.8, 0.0, 16.43], [-1.9, 1.34, 16.43], [-1.9, 2.69, 18.33], [-3.8, 4.03, 18.33], [-3.83, 5.33, 20.27], [-1.93, 1.33, 20.21], [-1.91, 2.62, 22.15], [-3.78, 4.01, 22.23], [-3.69, 0.16, 23.97], [-1.74, 1.37, 24.07], [-13.29, 3.07, 7.38], [-11.39, 4.12, 6.81], [-15.19, 5.37, 8.75], [-13.29, 1.34, 8.85], [-13.29, 2.7, 10.76], [-15.19, 4.05, 10.71], [-11.39, 5.37, 12.63], [-13.29, 1.34, 12.63], [-13.29, 2.69, 14.53], [-11.39, 4.03, 14.53], [0.0, 0.0, 16.43], [-13.29, 1.34, 16.43], [-13.29, 2.69, 18.33], [0.0, 4.03, 18.33], [-0.02, 0.02, 20.16], [-13.28, 1.31, 20.14], [-13.22, 2.67, 22.0], [0.01, 3.92, 21.95], [-15.14, 0.25, 23.39], [-13.3, 1.38, 23.83], [-13.87, 4.75, 43.59], [-3.48, 2.06, 43.59], [-14.91, 3.28, 42.85], [-2.46, 0.59, 42.85], [-0.95, 1.8, 42.98], [-1.21, 4.49, 42.98], [-2.97, 0.66, 41.04], [-14.39, 3.35, 41.04], [-1.41, 2.6, 39.68], [-0.76, 5.29, 39.68], [-2.37, 1.15, 39.29], [-14.98, 3.83, 39.29], [-3.24, 4.65, 38.52], [-14.12, 1.96, 38.52], [-1.46, 0.97, 37.4], [-0.71, 3.65, 37.4], [-2.33, 4.49, 36.62], [-15.03, 1.8, 36.61], [-3.29, 3.02, 36.24], [-14.07, 0.33, 36.24], [-0.49, 2.26, 34.88], [-1.68, 4.95, 34.89], [-14.06, 4.2, 33.53], [-3.3, 1.51, 33.53], [-15.04, 2.73, 33.15], [-2.32, 0.05, 33.15], [-0.71, 0.88, 32.37], [-1.46, 3.57, 32.37], [-14.12, 2.58, 31.25], [-3.24, 5.27, 31.25], [-14.98, 0.71, 30.5], [-2.39, 3.41, 30.51], [-0.77, 4.64, 30.07], [-1.43, 1.95, 30.11], [-3.08, 3.91, 28.79], [-14.4, 1.34, 28.79], [-1.34, 0.33, 27.13], [-0.86, 3.07, 26.92], [-2.5, 4.03, 27.02], [-15.05, 1.42, 27.03], [-3.35, 2.52, 26.32], [-13.94, 5.33, 26.41], [-3.75, 4.75, 43.59], [-8.54, 2.06, 43.59], [-4.78, 3.28, 42.85], [-7.52, 0.59, 42.85], [-6.01, 1.8, 42.98], [-6.28, 4.49, 42.98], [-8.03, 0.66, 41.04], [-4.26, 3.35, 41.04], [-6.47, 2.6, 39.68], [-5.82, 5.29, 39.68], [-7.44, 1.15, 39.29], [-4.86, 3.83, 39.29], [-8.31, 4.65, 38.52], [-3.99, 1.96, 38.52], [-6.52, 0.97, 37.4], [-5.78, 3.65, 37.4], [-7.39, 4.49, 36.62], [-4.91, 1.8, 36.61], [-8.36, 3.02, 36.24], [-3.94, 0.33, 36.24], [-5.55, 2.26, 34.88], [-6.74, 4.95, 34.89], [-3.94, 4.2, 33.53], [-8.36, 1.51, 33.53], [-4.91, 2.73, 33.15], [-7.39, 0.05, 33.15], [-5.77, 0.88, 32.37], [-6.52, 3.57, 32.37], [-4.0, 2.57, 31.25], [-8.29, 5.26, 31.23], [-4.84, 0.73, 30.42], [-7.44, 3.4, 30.51], [-5.84, 4.64, 30.07], [-6.45, 1.96, 30.07], [-8.17, 3.86, 28.82], [-4.2, 1.18, 28.69], [-6.24, 0.13, 27.23], [-5.86, 2.9, 26.95], [-7.44, 3.97, 27.08], [-4.82, 1.33, 26.86], [-8.32, 2.31, 26.49], [-3.74, 5.17, 26.03], [-8.81, 4.75, 43.59], [-13.6, 2.06, 43.59], [-9.85, 3.28, 42.85], [-12.59, 0.59, 42.85], [-11.08, 1.8, 42.98], [-11.34, 4.49, 42.98], [-13.1, 0.66, 41.04], [-9.33, 3.35, 41.04], [-11.54, 2.6, 39.68], [-10.89, 5.29, 39.68], [-12.5, 1.15, 39.29], [-9.92, 3.83, 39.29], [-13.37, 4.65, 38.52], [-9.06, 1.96, 38.52], [-11.59, 0.97, 37.4], [-10.84, 3.65, 37.4], [-12.45, 4.49, 36.62], [-9.97, 1.8, 36.61], [-13.42, 3.02, 36.24], [-9.01, 0.33, 36.24], [-10.62, 2.26, 34.88], [-11.81, 4.95, 34.89], [-9.0, 4.2, 33.53], [-13.42, 1.51, 33.53], [-9.97, 2.73, 33.15], [-12.45, 0.05, 33.15], [-10.84, 0.88, 32.37], [-11.59, 3.57, 32.37], [-9.06, 2.54, 31.22], [-13.38, 5.26, 31.25], [-9.89, 0.71, 30.37], [-12.48, 3.4, 30.48], [-10.87, 4.59, 30.18], [-11.52, 1.93, 30.06], [-12.97, 4.04, 28.75], [-9.5, 0.89, 28.53], [-11.23, 5.22, 26.08], [-11.04, 2.65, 26.94], [-12.61, 4.07, 26.89], [-9.87, 1.32, 26.64], [-13.58, 2.66, 26.32], [-8.44, 4.95, 25.88]], "largest_force_eV_per_A": 0.022}, "notes_on_the_results": {"warnings": ["Alone, the slab of Nb₂O₅ has states deep in its gap, as a face that isn't fully reconstructed does. Its bare levels, the dipole and the work may therefore be far from a real surface's, and so may the line-up where the crystals hardly bond.", "The joined cell has rearranged, moving an atom of O in Nb₂O₅ by 1.5 Å, and another search could end elsewhere.", "Alone, the slab of Nb₂O₅ has rearranged, moving an atom of O by 1.3 Å. Its bare levels are that slab's, and the work is measured against it."]}, "run_times": ["structure search with the learned potential PET-MAD and D3 (206 atoms): 613 s on 16 vCPUs (AMD EPYC).", "r²SCAN+rVV10 potentials and edges of a bulk crystal in our DFT code, 2 runs (2 to 14 atoms): 4 to 8 s each on 16 vCPUs (AMD EPYC, Intel Xeon).", "HSE06 band edges of a bulk crystal in our DFT code, 2 runs (2 to 14 atoms): 9 to 19 s each on 16 vCPUs (Intel Xeon).", "r²SCAN+rVV10 relaxation of a slab in our DFT code, 3 runs (80 to 206 atoms): 86 to 1,309 s each on 16 vCPUs (Intel Xeon).", "r²SCAN+rVV10 single point of a slab in our DFT code, 3 runs (80 to 206 atoms): 75 to 251 s each on 16 vCPUs (Intel Xeon)."]}